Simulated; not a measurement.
{"formula": "La2Cr2Ge2N", "space_group": "C2/m", "property": "orbital make-up of the electronic states", "method": {"name": "r²SCAN, with Löwdin's projections of the states", "program": "our DFT code", "known_error": "In our tests on 61 crystals, our DFT code and VASP agreed within 0.05 eV on a centre and 1 point on a share nine times in ten, but another choice of orbitals often changes a share by 10 to 60% of itself, and typically moves a centre by 0.1 eV, or by 0.3 for an early metal's d and 0.7 for a metal's p."}, "notes": ["Our DFT code projects the states on free atoms' orbitals, made orthogonal by Löwdin's method, and our own script averages over energy, so counts and shares are approximate.", "A shell's centre is the mean energy of the middle 80% of its filled states, over all its element's atoms, and its marks are the means around their 10% and 90% points. Its count includes its share of the bonds, so a formally empty shell has one too.", "What a shell has below the lowest energy that is counted, as in the 2s bands of N, O and F, is left out, so its count can be short.", "Energies are from the Fermi level, and states are counted down to −12 eV, or −17 for Ge 4s. A shell may have gaps between its marks, so its centre is a mean and needn't be a level. Weight in a distant band can pull a mark far out, and the centre too.", "Densities of states are of both spins, and are converged to about 5%, except beside narrow peaks and in dips. Those at the Fermi level are averaged over about 0.1 eV, so beside a steep edge they take in its tail.", "The rest of the states lies in shells that aren't named, such as most elements' outer s, or in no orbital, as between the atoms. Most metals' empty p shells aren't projected on, so their neighbours' counts and shares take in part of that weight.", "The d shell of La is wide enough to take in part of the neighbours' states, so its weight in the filled states and at the Fermi level can be too high.", "The f shell of La is empty in the free atom, so its count is mixed in from other states, and its weight in the filled states and at the Fermi level depends much on the projection.", "The remaining notes are on the crystal's structure and ground state.", "r²SCAN can give a metal moments that are too large, or that the real one lacks, and can choose the wrong order."], "values": {"filled_shells": {"La 5d": {"electrons_per_atom": 2.0, "centre_eV": -2.31, "lower_mark_eV": -6.6, "upper_mark_eV": -0.4}, "La 4f": {"electrons_per_atom": 0.2, "centre_eV": -1.79, "lower_mark_eV": -4.7, "upper_mark_eV": -0.2}, "Cr 3d": {"electrons_per_atom": 4.8, "centre_eV": -1.91, "lower_mark_eV": -4.0, "upper_mark_eV": -0.5}, "Ge 4s": {"electrons_per_atom": 1.4, "centre_eV": -8.59, "lower_mark_eV": -9.6, "upper_mark_eV": -5.5}, "Ge 4p": {"electrons_per_atom": 3.0, "centre_eV": -2.4, "lower_mark_eV": -4.6, "upper_mark_eV": -0.8}, "N 2p": {"electrons_per_atom": 4.0, "centre_eV": -3.69, "lower_mark_eV": -4.8, "upper_mark_eV": -1.6}}, "states_at_the_fermi_level_per_eV_per_atom": 0.26, "mean_states_per_eV_per_atom_in_ranges_from_the_fermi_level": {"−1.5 to 0 eV": 0.76, "−0.3 to 0 eV": 0.53, "0 to 0.3 eV": 0.24, "0 to 1.5 eV": 0.48}, "shares_at_the_fermi_level_percent": {"Cr 3d": 46, "La 5d": 21, "Ge 4p": 18, "La 4f": 5, "N 2p": 4, "Ge 4s": 1, "the rest": 5}, "states_at_the_fermi_level_per_eV_per_atom_of_its_element": {"La 5d": 0.19, "La 4f": 0.042, "Cr 3d": 0.41, "Ge 4s": 0.012, "Ge 4p": 0.16, "N 2p": 0.073}}, "structure": {"cell": {"a": 11.395, "b": 4.004, "c": 7.425, "beta": 127.16}, "sites": [["La", "4i", 0.4345, 0, 0.7166], ["Cr", "4i", 0.1995, 0, 0.0776], ["Ge", "4i", 0.1427, 0, 0.6795], ["N", "2a", 0, 0, 0]], "relaxed_in": "r²SCAN", "starting_structure": "a guess, made by putting other elements into a known structure and scaling its cell"}, "ground_state": {"method": "r²SCAN", "program": "our DFT code", "energy_above_hull_meV_per_atom": 6, "magnetic_order": "antiferromagnetic"}, "notes_on_the_results": {"notes": ["Within 1.5 eV of the Fermi level the density of states, per eV and atom and averaged over about 0.1 eV, is highest (1.22) at −1.15 eV. It stays above half of that from −2.88 to −0.68 eV, which reaches beyond those 1.5 eV. Within 1.5 eV of the Fermi level it is lowest (0.21) at +0.10 eV."]}, "run_times": {"this_property": ["Our DFT code, r²SCAN single point with density of states (7 atoms, 10×10×10 k-mesh, 19×19×19 k-mesh for the density of states, spin-polarised): 4.9 min on 16 vCPUs (AMD EPYC)."]}}